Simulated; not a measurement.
{"property": "local vibrational modes of a defect", "host": "β-Ga₂O₃", "formula": "Ga2O3", "defect": "an interstitial O paired with an interstitial O", "symbol": "O_i–O_i", "charge": "-2", "space_group_of_the_host": "C2/m", "series": ["Local modes of an interstitial O paired with another defect, in β-Ga₂O₃", "Local modes of O_i–O_i in β-Ga₂O₃, by charge", "Local modes of O_i–O_i(-2) across hosts"], "method": "Every value is calculated by DFT, and not measured, in the plane-wave PAW program VASP 6.6.1, and is in the meta-GGA r²SCAN unless it's under another method's name. The cell has 80 sites, on the lattice of r²SCAN in our DFT code, with one mean-value k-point, a cutoff of 500 eV and the PAW files Ga_d_GW and O_GW_new. Its charge has a uniform background, and its forces no correction for that. Each run began with a rough one in PBEsol, from neutral atoms, whose mismatch in charge can set off a BRMIX warning there. The form and spin that it starts from were the lowest at this charge in HSE06, in a search of many sites, shapes and spins in our DFT code, on an earlier build, in which this charge is stable for some Fermi levels. That leaves out states whose carrier spreads into the host's bands. Such a search misses a lower form in about 4% of cases. r²SCAN relaxed that start, and moved each light atom (O#2 and O#1) by ±0.02 Å along three axes. The other force constants began as the perfect supercell's in r²SCAN, with guessed springs for new bonds. Those that a local mode needs were then calculated, by further moves along it, until at least 95% of it lay along calculated moves. That analysis is by our own code. To compare methods, the screened hybrid HSE06 and the GGAs PBEsol and RPBE were each set to relax the defect in that cell, and to move it there along the highest of those modes, up to three (only the highest of a degenerate set), allowing for a small change in their shape. All keep that one lattice. Each method's own would change its values. There is no dispersion term, spin–orbit coupling, temperature or zero-point expansion of the lattice.", "lab_check": "For modes of heavier atoms, r²SCAN passed a check against 45 measured lines in semiconductors, with none in an oxide. It found no mode for one. Its harmonic values of the rest were 2.0% off on average and 9% at worst, and its changes between defects in one host were 8% off, with the right sign in 269 of the 270 that were over 3%. HSE06 was about 2% off, and PBEsol and RPBE 3 to 4% too low. Over both H and heavier atoms, 45 isotope shifts were 4.6% off. Most of the measured lines were read in abstracts, reviews and tables, and no mode in a gap of the host's bands was among them.", "known_error": "In 95 defects in oxides, nitrides and other crystals with wide gaps, a cell of about twice this size changed local modes by 0.5% on average and 2.6% at most, but for one that relaxed otherwise. A 2×2×2 k-mesh changed those of about 120 defects by 0.2% on average and 3% at most. Harder PAW files at 950 eV changed 115 defects' modes by 0.5% on average and 7% at most. Moving every atom changed three defects' by at most 0.2%. A mode near a band's edge can count as local in one cell and not in another, and one can be missed if it's weakly localised, above all in a gap, or if it lies mostly on a displaced neighbour. Under 1,000 cm⁻¹ HSE06's values, which come from its forces, are now and then rough. ", "definitions": "A local mode here lies outside the perfect crystal's phonon bands (over 1% above their top, or in a gap and 2.5% clear of them), and has at least 30% of its kinetic energy on the light atoms and their neighbours. The defect's other atoms may have modes of their own, which are given apart, and only where they were calculated and lie over 2% above the bands. The point group is that of the atoms within about 3 Å of the defect, to 0.05 Å. Modes that it makes degenerate are given as one, at their mean, since the cell's shape and its k-points can split them, and can lower the point group too. Wavenumbers are harmonic unless they're called anharmonic, and are for each element's commonest isotope. Whether a mode shows in infrared absorption or Raman scattering isn't calculated. A light atom's force constants and own wavenumbers are with every other atom held, along its three principal axes, and aren't lines of a spectrum. Its quartiles are those of the wavenumbers among which its kinetic energy along that axis is shared once all atoms move. Inside the host's bands these are rough, since they rest mostly on the perfect crystal's force constants, and are no sharp lines. A small v is a vacancy.", "structure_in_r²SCAN": {"shape": "One O lies between the sites, with 1 O at 1.42 Å and 2 Ga at 1.87 to 2.14 Å. One O lies between the sites, with 1 O at 1.42 Å and 2 Ga at 1.87 to 2.14 Å. Those two atoms are 1.42 Å apart. Of the host's other atoms, these have drawn together: O–Ga from 3.30 to 2.17 Å and O–Ga from 3.30 to 2.17 Å.", "point_group": "Ci", "atoms_Å": {"O#1": "0.000 0.000 0.000", "O#2": "0.251 0.177 1.387", "Ga#3": "1.846 -0.656 1.909", "Ga#4": "-1.596 0.832 -0.523", "Ga#5": "1.655 0.821 -1.075", "Ga#6": "-1.407 -0.646 2.462", "O#7": "2.212 -0.793 0.041", "O#8": "-1.962 0.968 1.345"}, "largest_force_left_eV/Å": 0.008}, "electrons_in_r²SCAN": {"net_spin_μB": 0, "least_gap_within_one_spin_at_the_k_point_eV": 3.17, "energies_of_other_net_spins_above_it_unrelaxed_eV": {"2 μB": 3.57}}, "top_of_the_host's_phonon_bands_in_r²SCAN": "809 cm⁻¹, from the force constants of a perfect cell of 170 sites. Those lack the long-range field of the longest longitudinal optical waves, which may lie higher, or in a gap. Without that field a gap among the optical bands can also close, and a mode in it then isn't listed.", "local_modes": [{"r²SCAN_wavenumber_cm⁻¹": 1028, "degeneracy": 1, "lies": "27% above the host's phonon bands", "motion": "It mainly stretches O#1–O#2.", "shares_of_its_kinetic_energy": {"O#1": 0.49, "O#2": 0.49}, "moves_for_a_longest_of_1": {"O#1": "-0.33 -0.02 -0.94", "O#2": "0.33 0.02 0.94"}, "changes_of_bonds_with_those_moves": {"O#1–O#2": 1.96, "O#2–Ga#3": -0.57, "O#2–Ga#6": -0.21, "O#1–Ga#4": -0.57, "O#1–Ga#5": -0.21}, "isotopes_in_r²SCAN": [{"change": "¹⁸O in place of ¹⁶O at O#2 and O#1", "wavenumber_cm⁻¹": 970, "shift_cm⁻¹": -57.6}], "by_method_cm⁻¹": {"r²SCAN": 1028, "HSE06": 1124, "PBEsol": 1003, "RPBE": 983}, "methods'_range_as_%_of_their_mean": 13.6}], "light_atoms_in_r²SCAN": [{"atom": "O#2", "neighbours_Å": {"O#1": 1.421, "Ga#3": 1.874, "Ga#6": 2.14}, "principal_axes": [{"axis": "-0.48 0.10 -0.87", "force_constant_eV/Å²": 38.5, "own_wavenumber_cm⁻¹": 809, "quartiles_cm⁻¹": [540, 790, 1030]}, {"axis": "0.81 -0.33 -0.49", "force_constant_eV/Å²": 22.4, "own_wavenumber_cm⁻¹": 618, "quartiles_cm⁻¹": [360, 650, 740]}, {"axis": "0.34 0.94 -0.08", "force_constant_eV/Å²": 4.46, "own_wavenumber_cm⁻¹": 275, "quartiles_cm⁻¹": [110, 260, 310]}]}, {"atom": "O#1", "neighbours_Å": {"O#2": 1.421, "Ga#4": 1.874, "Ga#5": 2.138}, "principal_axes": [{"axis": "-0.48 0.10 -0.87", "force_constant_eV/Å²": 38.5, "own_wavenumber_cm⁻¹": 809, "quartiles_cm⁻¹": [540, 790, 1030]}, {"axis": "0.81 -0.33 -0.49", "force_constant_eV/Å²": 22.5, "own_wavenumber_cm⁻¹": 618, "quartiles_cm⁻¹": [360, 650, 740]}, {"axis": "0.34 0.94 -0.08", "force_constant_eV/Å²": 4.44, "own_wavenumber_cm⁻¹": 275, "quartiles_cm⁻¹": [110, 260, 310]}]}], "bonds_by_method_Å": {"O#1–O#2": {"r²SCAN": 1.421, "HSE06": 1.392, "PBEsol": 1.416, "RPBE": 1.432}}, "host_crystal": {"primitive_cell_Å": ["0.0000 3.0398 0.0000", "-1.3888 0.0000 5.6410", "6.1283 -1.5199 0.0022"], "supercell_matrices": {"80 sites": [[-1, 1, -1], [2, 0, -1], [-3, -1, -1]]}}, "run_times": ["r²SCAN relaxation, force constants and local modes, in VASP, in the small cell (82 atoms): 3,520 s on 16 vCPUs (AMD EPYC).", "HSE06 relaxation and displacements, in VASP, in the small cell (82 atoms): 2,802 s on 32 vCPUs (AMD EPYC).", "PBEsol relaxation and displacements, in VASP, in the small cell (82 atoms): 467 s on 16 vCPUs (AMD EPYC).", "RPBE relaxation and displacements, in VASP, in the small cell (82 atoms): 792 s on 16 vCPUs (AMD EPYC).", "r²SCAN single point at another spin, in VASP, in the small cell (82 atoms): 356 s on 16 vCPUs (AMD EPYC)."]}